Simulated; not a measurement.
{"series": "Adsorption of the hydrides of C, N, O and F on Si(100)-(2×1), with one F on each dimer atom, beyond DFT", "what_changes": "the element", "about": "These values are gathered from the members' own records, and the series may have further members that aren't given here. A pair of members is compared in the methods that have both. The methods disagree on it if two put it in opposite orders, each by more than any stated margin, and it's otherwise too close to tell if one is within that margin. Signs are counted likewise. A percentage is null where the mean size is within the margin. Agreement between methods doesn't show that they're right.", "quantities": [{"quantity": "adsorption energy, in eV", "methods_and_checks": ["Plane-wave PAW DFT, with one adsorbate in a periodic slab's cell. A learned potential proposed the poses, r²SCAN+rVV10 relaxed the best, and the other functionals took its lowest structure, which they relaxed again on metals and left as it was elsewhere, so another form may be lower in them. Each value is for the lowest structure found in which the adsorbate stays whole, counted from the clean slab and the free adsorbate, and is negative for binding. A member that reacted in every start, or in effect in its lowest structure, is missing. Reactions weren't searched for and no barrier was calculated, so a member with no remark on a lower product may be only metastable too. Members can also differ in their cell, as each one's coverage shows, and unlike surfaces in their slab's thickness and in how fully they're ended. The methods beyond DFT are single points on r²SCAN+rVV10's structures. The RPA takes the whole slab and PBEsol's orbitals, and rSE adds renormalised single excitations. A CCSD(T)-corrected value is RPA+rSE's on the slab, or failing that r²SCAN+rVV10's, plus CCSD(T)'s difference from it on a capped cluster."], "members": [{"member": "NH3", "note": "0.8 per nm²; no bond to the surface; in r²SCAN+rVV10 its class is unchecked against measurements; in CCSD(T) its class is unchecked against measurements", "CCSD(T)-corrected": -0.53, "RPA+rSE": -0.58, "RPA": -0.45, "r²SCAN+rVV10": -0.6, "rev-vdW-DF2": -0.52, "RPBE-D3": -0.47, "HSE06-D3": -0.53, "ωB97M-V": -0.61}, {"member": "H2O", "note": "0.8 per nm²; hydrogen-bonded; in r²SCAN+rVV10 its class is unchecked against measurements; in CCSD(T) its class is unchecked against measurements", "CCSD(T)-corrected": -0.53, "RPA+rSE": -0.58, "RPA": -0.45, "r²SCAN+rVV10": -0.6, "rev-vdW-DF2": -0.52, "RPBE-D3": -0.44, "HSE06-D3": -0.52, "ωB97M-V": -0.62}, {"member": "HF", "note": "0.8 per nm²; hydrogen-bonded; in r²SCAN+rVV10 its class is unchecked against measurements; in CCSD(T) its class is unchecked against measurements", "CCSD(T)-corrected": -0.33, "RPA+rSE": -0.38, "RPA": -0.27, "r²SCAN+rVV10": -0.42, "rev-vdW-DF2": -0.34, "RPBE-D3": -0.25, "HSE06-D3": -0.32, "ωB97M-V": -0.41}], "agreement": {"margin": 0.05, "all methods": {"on_each_member's_sign": {"agree": 3, "disagree": 0}, "on_each_pair's_order": {"agree": 2, "disagree": 0, "too_close_to_tell": 1}}, "RPA+rSE against CCSD(T)-corrected": {"on_each_member's_sign": {"agree": 3, "disagree": 0}, "on_each_pair's_order": {"agree": 2, "disagree": 0, "too_close_to_tell": 1}, "mean_difference": -0.05, "mean_absolute_difference_as_percent_of_the_mean_size": 10.8, "mean_absolute_difference_in_changes_between_members_as_percent_of_their_mean_size": 0.0}, "RPA against CCSD(T)-corrected": {"on_each_member's_sign": {"agree": 3, "disagree": 0}, "on_each_pair's_order": {"agree": 2, "disagree": 0, "too_close_to_tell": 1}, "mean_difference": 0.0733, "mean_absolute_difference_as_percent_of_the_mean_size": 15.8, "mean_absolute_difference_in_changes_between_members_as_percent_of_their_mean_size": 10.0}, "r²SCAN+rVV10 against CCSD(T)-corrected": {"on_each_member's_sign": {"agree": 3, "disagree": 0}, "on_each_pair's_order": {"agree": 2, "disagree": 0, "too_close_to_tell": 1}, "mean_difference": -0.0767, "mean_absolute_difference_as_percent_of_the_mean_size": 16.5, "mean_absolute_difference_in_changes_between_members_as_percent_of_their_mean_size": 10.0}, "rev-vdW-DF2 against CCSD(T)-corrected": {"on_each_member's_sign": {"agree": 3, "disagree": 0}, "on_each_pair's_order": {"agree": 2, "disagree": 0, "too_close_to_tell": 1}, "mean_difference": 0.00333, "mean_absolute_difference_as_percent_of_the_mean_size": 2.2, "mean_absolute_difference_in_changes_between_members_as_percent_of_their_mean_size": 10.0}, "RPBE-D3 against CCSD(T)-corrected": {"on_each_member's_sign": {"agree": 3, "disagree": 0}, "on_each_pair's_order": {"agree": 2, "disagree": 0, "too_close_to_tell": 1}, "mean_difference": 0.0767, "mean_absolute_difference_as_percent_of_the_mean_size": 16.5, "mean_absolute_difference_in_changes_between_members_as_percent_of_their_mean_size": 15.0}, "HSE06-D3 against CCSD(T)-corrected": {"on_each_member's_sign": {"agree": 3, "disagree": 0}, "on_each_pair's_order": {"agree": 2, "disagree": 0, "too_close_to_tell": 1}, "mean_difference": 0.00667, "mean_absolute_difference_as_percent_of_the_mean_size": 1.4, "mean_absolute_difference_in_changes_between_members_as_percent_of_their_mean_size": 5.0}, "ωB97M-V against CCSD(T)-corrected": {"on_each_member's_sign": {"agree": 3, "disagree": 0}, "on_each_pair's_order": {"agree": 2, "disagree": 0, "too_close_to_tell": 1}, "mean_difference": -0.0833, "mean_absolute_difference_as_percent_of_the_mean_size": 18.0, "mean_absolute_difference_in_changes_between_members_as_percent_of_their_mean_size": 5.0}}}]}